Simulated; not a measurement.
{"material": "Cmc2₁ BaMgF₄(010) on F-43m SiGe(110)", "family": "junctions of semiconductors and insulators", "design": {"substrate": "SiGe", "film": "BaMgF4", "fit": 1}, "method": "One abrupt interface between two stoichiometric slabs in vacuum, at 0 K, with the film strained to the substrate. Indices are on the axes of each space group's standard setting. Each crystal was relaxed beforehand in r²SCAN+rVV10 in VASP. The learned potential PET-MAD ranked its faces and endings, and with D3 chose the arrangement, and but for magnetic metals and some other magnets set the film's thinning and inner displacements and each slab's far face, which DFT holds as they are. r²SCAN+rVV10 in our DFT code (PAW, 480 eV, dipole correction) relaxed up to 6 Å on each side of the interface, and the same atoms of each slab alone, for up to three pairs of endings. The values are those of the pair with the highest work of separation less the cost of its two cuts, which is the potential's less what the bare slabs gain in DFT. Band edges are those of the unstrained bulk crystals in HSE06, plus any spin–orbit shift from r²SCAN in VASP, lined up by the atoms' potentials in each slab's middle, and followed to the interface along any field there.", "check_against_measurements": {"summary": "The valence offsets were compared with published measurements on 103 pairs, whatever face was measured, and the conduction offsets on 40, many of them derived from measured gaps. They were 0.91 and 0.93 eV off (root mean square). Half of the valence offsets were within 0.38 eV, but 19 missed by over 1 eV, and the worst by 3.9 eV. Sorted afterwards, those with a face that is said to be made neutral by a partly filled plane, or with a warning of a field, did no better than predicting no change, and those with a gap of over 6 eV were about 1.2 eV off. The work and the dipole are unchecked. About a fifth of the library was added after this comparison: most of its magnets, ordered alloys and semimetals, every crystal of over 24 atoms, and those with Pr, Nd or a noble gas.", "properties": {"valence offset": {"bar": "missed, with a mean error in a change of 0.92 eV, against a bar of 0.35 and 1.76 for predicting no change", "least_change_taken_as_resolved": "0.95 eV"}, "conduction offset": {"bar": "missed, with a mean error in a change of 0.70 eV, against a bar of 0.35 and 1.42 for predicting no change", "least_change_taken_as_resolved": "0.95 eV"}}}, "known_limit": "Our DFT code often warns that a k-mesh, which is shifted off Γ, lacks the crystal's symmetry. For 107 bulk crystals with that warning, the HSE06 gaps were within 0.1 eV of VASP's. Its effect on the slabs is untested.", "warnings": ["Nothing tests how far the two crystals would react in time, or whether this interface could be grown. Other faces, endings or oxygen contents can give very different values."], "caution": "Some of these results are doubtful; see the notes after them.", "substrate": {"formula": "SiGe", "space_group": "F-43m", "lattice_lengths_A": [5.53, 5.53, 5.53], "face": "(110)", "cells_in_the_ending": 1, "outer_planes_before_relaxing": "SiGe, SiGe at 2.0 Å", "on_the_relaxed_bare_face": "each element's outermost atom lies at a depth of 0.0 Å for Ge and 0.8 Å for Si", "hse06_gap_eV": 1.01, "r2scan_rvv10_gap_without_spin_orbit_coupling_eV": 0.72, "spin_orbit_coupling_included": true, "bare_ionisation_energy_eV": 5.11, "bare_electron_affinity_eV": 4.1}, "film": {"formula": "BaMgF4", "space_group": "Cmc2_1", "lattice_lengths_A": [4.108, 14.245, 5.765], "face": "(010)", "cells_in_the_ending": 1, "outer_planes_before_relaxing": "F, F at 0.4 Å, Ba at 0.7 Å, MgF at 1.6 Å", "on_the_relaxed_bare_face": "each element's outermost atom lies at a depth of 0.0 Å for F, 0.9 Å for Ba and 1.4 Å for Mg", "note": "The lattice lengths are the unstrained crystal's, and the bare levels the strained film's.", "hse06_gap_eV": 9.46, "r2scan_rvv10_gap_without_spin_orbit_coupling_eV": 8.11, "spin_orbit_coupling_included": true, "bare_ionisation_energy_eV": 10.52, "bare_electron_affinity_eV": 1.05}, "fit": "1 cell of BaMgF₄(010) on 1 of SiGe(110), with [100] along [1-10], in 21.6 Å² and 62 atoms; the film is strained by −4.1% and −4.8% in the plane and +3.6% along its normal", "values": {"valence_offset_eV": -7.91, "conduction_offset_eV": 0.55, "work_of_separation_J_per_m2": 0.46, "shortest_distance_across_A": 1.83, "interface_dipole_eV": -2.5, "alignment": "straddling (type I), with the lower conduction edge in SiGe and the higher valence edge in SiGe"}, "standard_errors": {}, "definitions": {"valence_offset_eV": "The film's valence edge less the substrate's.", "conduction_offset_eV": "The film's conduction edge less the substrate's.", "work_of_separation_J_per_m2": "The energy to part the interface into two relaxed slabs, with the film still strained.", "shortest_distance_across_A": "The shortest distance between an atom of the substrate and one of the film.", "interface_dipole_eV": "How far joining raises the film's levels against the substrate's, from where a common vacuum level puts them."}, "search": ["the learned potential PET-MAD, with D3's dispersion, relaxed 32 placings, and has a work of separation of 0.63 J/m² for this one", "SiGe ends, before relaxing and in one cell of its face, in SiGe, SiGe at 2.0 Å", "BaMgF₄ ends, before relaxing and in one cell of its face, in F, F at 0.4 Å, Ba at 0.7 Å, MgF at 1.6 Å", "the far face of SiGe, away from the interface, is capped with hydrogen, which the count of atoms includes"], "other_endings": [], "bonding": "shortest distance across 1.83 Å (F–Si, the film's atom first); contacts within 1.17 times their covalent radii and 0.7 Å of both atoms' shortest: F–Si 4.6 per nm² at 1.83 Å, Ba–Ge 4.6 per nm² at 3.26 Å", "structure": {"cell_A": [[3.911, 0.0, 0.0], [0.0, 5.53, 0.0], [0.0, 0.0, 60.48]], "symbols": "Ge Si Ge Si Ge Si Ge Si Ge Si Ge Si Ge Si Ge Si Ge Si Ge Si Ge Si Ge Si H H F F Ba Mg F F F F Mg Ba F F F F Ba Mg F F F F Mg Ba F F F F Ba Mg F F F F Mg Ba F F", "substrate_atoms": 26, "positions_from_the_learned_potential_A": [[1.96, 2.75, 8.62], [0.01, 1.4, 8.61], [0.01, 0.0, 10.54], [1.96, 4.15, 10.54], [1.96, 2.77, 12.5], [0.0, 1.38, 12.5], [0.0, 0.0, 14.45], [1.96, 4.15, 14.45], [1.96, 2.77, 16.41], [0.0, 1.38, 16.41], [0.0, 5.53, 18.36], [1.96, 4.15, 18.36], [1.96, 2.77, 20.32], [0.0, 1.38, 20.32], [0.0, 0.0, 22.27], [1.96, 4.15, 22.27], [1.96, 2.77, 24.23], [0.0, 1.38, 24.23], [3.91, 0.0, 26.19], [1.95, 4.14, 26.19], [1.95, 2.74, 28.14], [3.9, 1.34, 28.18], [3.91, 0.17, 30.25], [1.95, 4.35, 29.94], [1.96, 3.64, 7.37], [0.01, 0.52, 7.4], [1.95, 0.92, 53.11], [1.95, 3.64, 52.88], [3.91, 5.06, 52.23], [1.95, 2.19, 51.65], [3.91, 2.22, 51.5], [1.95, 0.57, 50.52], [1.95, 3.31, 50.02], [3.91, 4.96, 49.08], [1.95, 4.95, 48.97], [3.91, 2.33, 48.11], [1.95, 0.83, 47.71], [1.95, 3.82, 47.38], [3.91, 1.05, 45.77], [3.91, 3.6, 45.44], [1.95, 5.09, 45.04], [3.91, 2.18, 44.17], [1.95, 2.2, 44.08], [3.91, 0.48, 43.22], [3.91, 3.24, 42.56], [1.95, 4.96, 41.7], [3.91, 4.95, 41.6], [1.95, 2.33, 40.73], [3.91, 0.83, 40.33], [3.91, 3.82, 40.0], [1.95, 1.05, 38.39], [1.95, 3.6, 38.06], [3.91, 5.12, 37.83], [1.95, 2.18, 36.74], [3.91, 2.24, 36.64], [1.95, 0.35, 35.94], [1.95, 3.0, 34.86], [0.0, 4.7, 34.14], [1.96, 4.86, 34.38], [0.0, 2.22, 32.9], [1.96, 0.68, 33.09], [1.96, 3.39, 31.43]], "relaxed_positions_A": [[1.96, 2.75, 8.62], [0.01, 1.4, 8.61], [0.01, 0.0, 10.54], [1.96, 4.15, 10.54], [1.96, 2.77, 12.5], [0.0, 1.38, 12.5], [0.0, 0.0, 14.45], [1.96, 4.15, 14.45], [1.96, 2.77, 16.41], [0.0, 1.38, 16.41], [0.0, 5.53, 18.36], [1.96, 4.15, 18.36], [1.96, 2.77, 20.32], [0.0, 1.38, 20.32], [0.0, 0.0, 22.27], [1.96, 4.15, 22.27], [1.96, 2.77, 24.23], [0.0, 1.38, 24.23], [3.91, 0.01, 26.18], [1.95, 4.15, 26.19], [1.95, 2.75, 28.16], [3.91, 1.37, 28.15], [3.91, 0.17, 30.23], [1.95, 4.37, 29.92], [1.96, 3.64, 7.37], [0.01, 0.52, 7.4], [1.95, 0.85, 53.06], [1.95, 3.58, 52.83], [3.91, 4.99, 52.19], [1.95, 2.12, 51.61], [3.91, 2.16, 51.45], [1.95, 0.51, 50.47], [1.95, 3.24, 49.97], [3.91, 4.9, 49.03], [1.96, 4.89, 48.92], [3.91, 2.26, 48.07], [1.95, 0.77, 47.66], [1.95, 3.75, 47.33], [3.91, 0.99, 45.72], [3.91, 3.53, 45.4], [1.95, 5.03, 44.99], [3.91, 2.12, 44.12], [1.95, 2.13, 44.03], [3.91, 0.41, 43.17], [3.91, 3.18, 42.51], [1.96, 4.9, 41.65], [3.91, 4.88, 41.55], [1.95, 2.26, 40.69], [3.91, 0.77, 40.28], [3.91, 3.75, 39.95], [1.95, 0.99, 38.34], [1.95, 3.53, 38.02], [3.91, 5.05, 37.7], [1.95, 2.12, 36.67], [3.91, 2.16, 36.65], [1.95, 0.27, 35.91], [1.95, 3.0, 34.87], [-0.0, 4.7, 34.13], [1.95, 4.84, 34.29], [-0.0, 2.23, 32.76], [1.95, 0.75, 33.12], [1.96, 3.5, 31.52]], "largest_force_eV_per_A": 0.033}, "notes_on_the_results": {"warnings": ["Alone, the slab of SiGe has states deep in its gap, as a face that isn't fully reconstructed does. Its bare levels, the dipole and the work may therefore be far from a real surface's, and so may the line-up where the crystals hardly bond.", "In the slab of BaMgF₄, the elements' potentials have shifted from the bulk's by amounts that differ by 0.49 eV, and their mean places its edges.", "The crystals have begun to react or mix, and the values include that. These atoms have lost at least half of their shortest bonds to their own crystal, and are bonded to the other: 1 F of BaMgF₄ (from Mg to Si)."]}, "run_times": ["structure search with the learned potential PET-MAD and D3 (62 atoms): 152 s on 16 vCPUs (AMD EPYC).", "r²SCAN+rVV10 potentials and edges of a bulk crystal in our DFT code, 2 runs (2 to 12 atoms): 3 to 6 s each on 16 vCPUs (AMD EPYC).", "HSE06 band edges of a bulk crystal in our DFT code, 2 runs (2 to 12 atoms): 4 to 13 s each on 16 vCPUs (AMD EPYC).", "r²SCAN+rVV10 relaxation of a slab in our DFT code, 3 runs (26 to 62 atoms): 52 to 381 s each on 16 vCPUs (Intel Xeon).", "r²SCAN+rVV10 single point of a slab in our DFT code, 3 runs (26 to 62 atoms): 33 to 66 s each on 16 vCPUs (Intel Xeon)."]}